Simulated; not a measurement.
{"formula": "V12MnSn3", "space_group": "Pmmm", "property": "Bader charges", "method": {"name": "r²SCAN, with Bader's analysis of the density", "program": "our DFT code", "known_error": "In our tests on over 100 crystals, our DFT code's and VASP's mean charges of an element differed by 0.01 e in the median, and by about 0.3 e at most, in perchlorates, where our DFT code's match a calculation with all the electrons."}, "notes": ["Sites are numbered by element in the order of the structure's list, and are given only where an element's atoms differ by 0.05 e or more.", "A Bader charge is not an oxidation state: in a salt it's usually smaller, and in an alloy it also counts how the atoms share the space.", "Our own script averages the atoms' charges, and gives any maximum of the density on a bond between two like atoms of a non-metal or metalloid to those atoms.", "Electrons between the atoms, as in an electride, count as an atom's unless the density has a maximum there.", "The values leave out spin–orbit coupling.", "The remaining notes are on the crystal's structure and ground state.", "r²SCAN can give a metal moments that are too large, or that the real one lacks, and can choose the wrong order."], "caution": "The crystal's structure or ground state is in some doubt; see the notes after the results.", "structure": {"cell": {"a": 4.905, "b": 4.871, "c": 9.761}, "sites": [["V", "2m", 0, 0.2619, 0], ["V", "2n", 0, 0.2475, 0.5], ["V", "2s", 0.5, 0, 0.1143], ["V", "2s", 0.5, 0, 0.3696], ["V", "4x", 0.2623, 0.5, 0.238], ["Mn", "1f", 0.5, 0.5, 0], ["Sn", "1h", 0.5, 0.5, 0.5], ["Sn", "2q", 0, 0, 0.249]], "relaxed_in": "r²SCAN", "starting_structure": "a guess, made by putting other elements into a known structure and scaling its cell"}, "values": {"mean_charges_e": {"V": 0.39, "Mn": -0.95, "Sn": -1.23}, "charges_of_unlike_sites_e": {"V1": 0.37, "V2": 0.42, "V3": 0.34, "V4": 0.43, "V5": 0.38, "Sn1": -1.19, "Sn2": -1.25}, "mean_basin_volumes_Å3": {"V": 12.6, "Mn": 16.2, "Sn": 21.8}}, "ground_state": {"method": "r²SCAN", "program": "our DFT code", "energy_above_hull_meV_per_atom": 53, "magnetic_order": "antiferromagnetic", "kind_of_order_is_decided_in_this_method": false}, "notes_on_the_results": {"notes": ["The remaining notes are on the crystal's structure and ground state.", "The magnetic order is undecided, since the lowest states are too close to rank with confidence."]}, "run_times": {"this_property": ["Our DFT code, r²SCAN single point with Bader charges (32 atoms, 196 k-points, spin-polarised): 4.0 min on 16 vCPUs (Intel Xeon)."]}}